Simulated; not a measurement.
{"series": "Paramagnetic W on a cation's site, where that cation's formal charge and the defect's charge add to +3, with S = 3/2", "what_changes": "the host or the site, and with them perhaps the atom that holds the spin", "about": "These values are gathered from the members' own records, and the series may have further members that aren't given here. A pair of members is compared in the methods that have both. The methods disagree on it if two put it in opposite orders, each by more than any stated margin, and it's otherwise too close to tell if one is within that margin. Signs are counted likewise. A percentage is null where the mean size is within the margin. Agreement between methods doesn't show that they're right.", "quantities": [{"quantity": "the isotropic hyperfine coupling of ¹⁸³W, in MHz", "methods_and_checks": ["These are calculated by DFT in VASP, in HSE06, a dielectric-dependent PBE0, r²SCAN and PBEsol, all at HSE06's static structure, with no spin–orbit coupling. Even in the hybrids, a small isotropic part can be off by tens of per cent or more for that reason, as each record's tests on radicals show. Each cell has one k-point. For the same spin density a coupling goes as 1/S. Against measured couplings, HSE06's median error in size was 7% for nuclei other than transition-metal guests' own, which passed our check, and 39% for those, which missed it: d³ and d⁵ ions were too small, and the d⁷ and d⁸ ions of Co, Ni and Cu too large."], "members": [{"member": "W_Al(0) in wurtzite AlN", "note": "another state is close; the PAW file's error in its metal's a is large. In PBEsol this coupling differs between the one k-point and a mesh by 20% of the larger.", "HSE06": -24.6, "DD-PBE0": -41.4, "PBEsol": 9.39}, {"member": "W_Ga(0) in β-Ga₂O₃", "note": "on site 2 of Ga's 2 kinds (6 O at a mean 2.00 Å in the crystal); the PAW file's error in its metal's a is large", "HSE06": -157.0, "DD-PBE0": -185.0, "PBEsol": -67.4}, {"member": "W_Hf(-1) in Hf₀.₅Zr₀.₅O₂ in hafnia's polar orthorhombic form, with Hf and Zr in alternate (001) planes", "note": "a small coupling of Zr is rough; the PAW file's error in its metal's a is large", "HSE06": -148.0, "DD-PBE0": -158.0, "PBEsol": -76.0}, {"member": "W_Hf(-1) in monoclinic HfO₂", "note": "the PAW file's error in its metal's a is large", "HSE06": -171.0, "DD-PBE0": -185.0, "PBEsol": -94.7}, {"member": "W_Hf(-1) in polar orthorhombic HfO₂", "note": "its own record has a further note; the PAW file's error in its metal's a is large", "HSE06": -154.0, "DD-PBE0": -166.0, "PBEsol": -82.0}, {"member": "W_Zr(-1) in monoclinic ZrO₂", "note": "a small coupling of Zr is rough; the PAW file's error in its metal's a is large", "HSE06": -166.0, "DD-PBE0": -176.0, "PBEsol": -87.0}], "agreement": {"margin": 1.0, "all methods": {"on_each_member's_sign": {"agree": 5, "disagree": 1}, "on_each_pair's_order": {"agree": 11, "disagree": 3, "too_close_to_tell": 1}}, "DD-PBE0 against HSE06": {"on_each_member's_sign": {"agree": 6, "disagree": 0}, "on_each_pair's_order": {"agree": 13, "disagree": 1, "too_close_to_tell": 1}, "mean_difference": -15.1, "mean_absolute_difference_as_percent_of_the_mean_size": 11.1, "mean_absolute_difference_in_changes_between_members_as_percent_of_their_mean_size": 14.2}, "PBEsol against HSE06": {"on_each_member's_sign": {"agree": 5, "disagree": 1}, "on_each_pair's_order": {"agree": 13, "disagree": 2}, "mean_difference": 70.5, "mean_absolute_difference_as_percent_of_the_mean_size": 51.5, "mean_absolute_difference_in_changes_between_members_as_percent_of_their_mean_size": 38.4}}}, {"quantity": "the net spin in the space that is nearer to the guest than to any other atom, in electrons", "methods_and_checks": ["These are calculated by DFT in VASP, in HSE06, a dielectric-dependent PBE0, r²SCAN and PBEsol, all at HSE06's static structure, with no spin–orbit coupling. Even in the hybrids, a small isotropic part can be off by tens of per cent or more for that reason, as each record's tests on radicals show. Each cell has one k-point. For the same spin density a coupling goes as 1/S. Against measured couplings, HSE06's median error in size was 7% for nuclei other than transition-metal guests' own, which passed our check, and 39% for those, which missed it: d³ and d⁵ ions were too small, and the d⁷ and d⁸ ions of Co, Ni and Cu too large."], "members": [{"member": "W_Al(0) in wurtzite AlN", "note": "another state is close; the PAW file's error in its metal's a is large", "HSE06": 1.961, "DD-PBE0": 1.952, "r²SCAN": 1.912, "PBEsol": 1.799}, {"member": "W_Ga(0) in β-Ga₂O₃", "note": "on site 2 of Ga's 2 kinds (6 O at a mean 2.00 Å in the crystal); the PAW file's error in its metal's a is large", "HSE06": 2.296, "DD-PBE0": 2.3, "r²SCAN": 2.226, "PBEsol": 1.975}, {"member": "W_Hf(-1) in Hf₀.₅Zr₀.₅O₂ in hafnia's polar orthorhombic form, with Hf and Zr in alternate (001) planes", "note": "a small coupling of Zr is rough; the PAW file's error in its metal's a is large", "HSE06": 2.204, "DD-PBE0": 2.175, "r²SCAN": 2.131, "PBEsol": 1.981}, {"member": "W_Hf(-1) in monoclinic HfO₂", "note": "the PAW file's error in its metal's a is large", "HSE06": 2.261, "DD-PBE0": 2.244, "r²SCAN": 2.2, "PBEsol": 2.058}, {"member": "W_Hf(-1) in polar orthorhombic HfO₂", "note": "its own record has a further note; the PAW file's error in its metal's a is large", "HSE06": 2.236, "DD-PBE0": 2.215, "r²SCAN": 2.176, "PBEsol": 2.041}, {"member": "W_Zr(-1) in monoclinic ZrO₂", "note": "a small coupling of Zr is rough; the PAW file's error in its metal's a is large", "HSE06": 2.235, "DD-PBE0": 2.207, "r²SCAN": 2.156, "PBEsol": 1.987}], "agreement": {"margin": 0.02, "all methods": {"on_each_member's_sign": {"agree": 6, "disagree": 0}, "on_each_pair's_order": {"agree": 8, "disagree": 2, "too_close_to_tell": 5}}, "DD-PBE0 against HSE06": {"on_each_member's_sign": {"agree": 6, "disagree": 0}, "on_each_pair's_order": {"agree": 14, "disagree": 0, "too_close_to_tell": 1}, "mean_difference": -0.0167, "mean_absolute_difference_as_percent_of_the_mean_size": 0.8, "mean_absolute_difference_in_changes_between_members_as_percent_of_their_mean_size": 12.2}, "r²SCAN against HSE06": {"on_each_member's_sign": {"agree": 6, "disagree": 0}, "on_each_pair's_order": {"agree": 14, "disagree": 0, "too_close_to_tell": 1}, "mean_difference": -0.0653, "mean_absolute_difference_as_percent_of_the_mean_size": 3.0, "mean_absolute_difference_in_changes_between_members_as_percent_of_their_mean_size": 10.7}, "PBEsol against HSE06": {"on_each_member's_sign": {"agree": 6, "disagree": 0}, "on_each_pair's_order": {"agree": 8, "disagree": 2, "too_close_to_tell": 5}, "mean_difference": -0.225, "mean_absolute_difference_as_percent_of_the_mean_size": 10.2, "mean_absolute_difference_in_changes_between_members_as_percent_of_their_mean_size": 52.7}}}]}